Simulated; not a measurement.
{"film": "amorphous In–Ga oxide (In:Ga = 3:1)", "defect": "an oxygen vacancy", "series": "Oxygen vacancies in amorphous In–Ga oxide (In:Ga = 3:1), from site to site", "method": "Plane-wave PAW DFT in our DFT code, at the one k-point (¼, ¼, ¼) and at the film's own fixed lattice. r²SCAN found the structures, with the middle of a smooth cutoff at 330 eV in the searches and then at 540 eV. HSE06, DD-PBE0 and HISS are single points at those structures, at 510 eV. DD-PBE0 has 1/ε∞ = 0.255 of exact exchange, by the film's calculated ε∞, and HISS is a double range-separated hybrid. An even number of electrons was relaxed without spin, and then tested for a lower magnetic state in r²SCAN, but in the hybrids only at saddles with a narrow gap. \"HSE06, relaxed\" is no single point, but has each structure converged again in HSE06. At each charge DFT relaxed starting structures about the site, and for a full shell that stayed there a learned potential proposed more. The lowest form at the site was taken, which needn't be the lowest in the cell. Where hops were searched, it then settled, step by step, into any lower minimum that it reaches with its electrons kept, either over less than 0.2 eV or, if that minimum is no hop away, by a way no higher than its lowest hop. Values are for the settled form unless they say otherwise. A vacancy lies at that O site of the perfect film which is left over when all O are matched to those by the least movement, so it can move while trapped electrons stay on some of the same metals. An ionised one often settles at another site, and its main level then includes that move. Annealing, which wasn't done, would let an ionised one find lower sites and the glass close up further about it, and so raise its levels. A hop moves an O or H by over 1.5 Å to another site, or changes what an H is bonded to. It keeps any trapped electrons at every minimum and saddle on its way, and in r²SCAN has a barrier back of at least 0.15 eV. Its barrier is r²SCAN's highest saddle over the start, with no zero-point energy or correction for images. Where it has several, those within 0.1 eV of that one were tested too, and some lower ones, as where its prefactor is large. Its rate adds the waiting time over any of them that lengthens the wait by a quarter or more in some method. An untested one may still be the slowest. A rate is along that one way, and counts no time in any minimum but the start. A hop's end may fall further. A single hop may be undone, so these aren't the activation energies of diffusion. Climbing-image nudged elastic bands (NEBs) ran towards the likeliest neighbouring minima. A saddle was sought at each hump, and any that converged was relaxed down both sides, until saddles, or NEBs with no hump, joined the two ends, or a few rounds had run. The lowest hops found are given, with each sort of end in turn. Rates are from harmonic transition-state theory with quantum modes and no thermal expansion, times Skodje and Truhlar's tunnelling factor for a parabolic barrier. A prefactor is one saddle's rate divided by exp(−barrier/kT), so it includes the zero-point energy, which the barrier leaves out. Every method's rate has r²SCAN's prefactor, in which any other mode within 15 cm⁻¹ of zero counts as 15. The modes are the whole cell's, at the lower cutoff. Structures and charges are r²SCAN's. In, Ga and Zn count as bonded to O within 2.65, 2.35 and 2.5 Å, and to H within 2.45, 2.2 and 2.25. A bond to O is broken or made if it passes that by 0.15 Å on both sides. Coordinates are in Å from the O, the vacant site, the H or the middle of two H.", "film's_making": "The film is modelled by 8 cubic, periodic and stoichiometric cells of 180 atoms, with no surface and no hydrogen of their own. A learned potential cooled each from a melt, at 10 K/ps from 1,900 to 700 K, at no pressure. r²SCAN relaxed the cells to zero pressure, though a cube keeps a shear stress of about 1 GPa, and aged them: it put a vacancy (neutral, and +2) or a proton at each O, or a hydride beside each metal atom, relaxed, undid that and relaxed again, and kept any form that was over 0.04 eV lower with no O–O or metal–metal bond. A wider search can still find lower ones. A sputtered or ALD film isn't made so, and its structure may differ.", "known_errors": "At 34 sites r²SCAN's search was repeated with twice the effort and another seed. Of their 50 lowest barriers, 37 stayed within 0.05 eV. The rest moved by a median of 24%, and three several-fold, mostly as the defect began in another form. At the full cutoff and with opposite finite differences, 12 hops' r²SCAN prefactors moved by 0.08 of a decade (root mean square; 20%), but the harmonic approximation itself wasn't tested. Converged again in cells eight times as large, in r²SCAN at the lower cutoff, 61 barriers moved by 0.10 eV (root mean square; 12% of their mean), and most where the defect rearranges the film widely. Nine more had saddles whose filled level lay over r²SCAN's conduction edge or within 0.3 eV of it, and at least four of those ionised. Even with their electrons kept at the defect, the nine fell by 25% on average (17% in HSE06 at those structures), and two by over 75%. At the same structures, 31 r²SCAN barriers differed in VASP by 0.05 eV (root mean square; 6%). Against the RPA at the same structures, 36 barriers of defects with H were on average 12% lower in r²SCAN, and 7 to 8% in HSE06 and DD-PBE0, while HISS's scattered by 12%. For 24 of bare vacancies, the root mean square difference was 5% in HSE06 and DD-PBE0, 10% in r²SCAN and 14% in HISS. ", "lab_check": "We found no measured barrier or rate that is known to be this defect's, so these values are unchecked. Models of films' anneals and transistors' drift that were built on like calculations have missed their tests against measurements.", "cell": {"atoms": "In54 Ga18 O108", "side_Å": 13.26, "film's_density_g/cm³": 6.51}, "site": "cell 7, site 99 (In3), an O that was chosen at random, apart from its cell's others", "charges": [{"charge": "+2", "start": {"vacant_O_site_in_the_perfect_film": {"its_metals_(and_how_many_O_each_has)": "In at 2.05 Å (5 O), In at 2.06 Å (5 O), In at 2.10 Å (6 O)", "Bader_charge_e": -1.25, "electron's_potential_energy_over_the_mean_at_O_eV": 0.34}}, "search": "11 relaxations at neighbouring places, 38 NEBs and 49 saddles, after pooling with another search in this cell", "hops": [{"hop": "the vacancy moves", "saddles_on_the_way": 2, "film's_change": {"furthest_move": "O by 1.68 Å", "move_over_0.5_Å": "2 O and 2 In", "bonds_broken": "6 In–O and 1 Ga–O", "bonds_made": "5 In–O"}, "saddle": {"its_unstable_mode_moves_most": "O", "moving_O's_metals": "In at 1.96 Å (4 O), In at 1.98 Å (5 O)", "atoms_within_3.5_Å_of_the_moving_O_xyz": "O 0.00 0.00 0.00; In 0.71 -1.60 0.88; In -0.97 1.02 -1.40; O -0.32 2.81 -0.17; O 0.46 -0.95 2.83; O 0.40 0.23 -3.05; O -2.86 -0.05 -1.42; In 1.88 2.79 0.37; In -2.95 -1.85 -0.32", "imaginary_wavenumber_cm⁻¹": 118}, "end": {"metals_about_the_emptied_site": "In4"}, "end_over_the_start_eV": {"r²SCAN": -0.23, "HSE06": -0.24, "DD-PBE0": -0.25, "HISS": -0.33}, "barrier_eV": {"r²SCAN": 0.53, "HSE06": 0.47, "DD-PBE0": 0.46, "HISS": 0.33}, "barrier's_range_across_methods": {"eV": 0.2, "percent_of_their_mean": 45}, "zero-point_change_eV": 0.04, "rates": {"100 °C": {"prefactor_THz": 0.32, "log10_of_the_rate_per_second": {"r²SCAN": 4.4, "HSE06": 5.2, "DD-PBE0": 5.3, "HISS": 7.1}, "range_in_decades": 2.7}, "250 °C": {"prefactor_THz": 0.38, "log10_of_the_rate_per_second": {"r²SCAN": 6.5, "HSE06": 7.1, "DD-PBE0": 7.2, "HISS": 8.4}, "range_in_decades": 1.9}, "400 °C": {"prefactor_THz": 0.42, "log10_of_the_rate_per_second": {"r²SCAN": 7.7, "HSE06": 8.1, "DD-PBE0": 8.2, "HISS": 9.2}, "range_in_decades": 1.5}}}, {"hop": "the vacancy moves", "saddles_on_the_way": 3, "film's_change": {"furthest_move": "O by 1.90 Å", "move_over_0.5_Å": "6 O, 6 In and 1 Ga", "bonds_broken": "8 In–O", "bonds_made": "6 In–O and 1 Ga–O"}, "saddle": {"its_unstable_mode_moves_most": "O", "moving_O's_metals": "Ga at 1.84 Å (4 O), In at 2.02 Å (4 O)", "atoms_within_3.5_Å_of_the_moving_O_xyz": "O 0.00 0.00 0.00; Ga -0.34 -1.20 1.35; In 1.23 -0.71 -1.43; O 0.69 -0.42 2.70; In 1.64 1.40 1.88; O 1.44 1.08 -2.37; O 0.34 -2.88 0.90; O -2.08 -1.28 1.83; O -0.39 2.13 2.53; O 3.03 -1.33 -0.67; In -2.57 -1.16 -1.90; O 0.94 -2.73 -1.93; O -2.02 -2.77 -0.68", "imaginary_wavenumber_cm⁻¹": 117}, "end": {"metals_about_the_emptied_site": "InGa2"}, "end_over_the_start_eV": {"r²SCAN": -0.1, "HSE06": 0.07, "DD-PBE0": 0.07, "HISS": 0.24}, "barrier_eV": {"r²SCAN": 0.58, "HSE06": 0.68, "DD-PBE0": 0.69, "HISS": 0.79}, "barrier's_range_across_methods": {"eV": 0.21, "percent_of_their_mean": 31}, "zero-point_change_eV": -0.04, "rates": {"100 °C": {"prefactor_THz": 4.8, "log10_of_the_rate_per_second": {"r²SCAN": 4.9, "HSE06": 3.4, "DD-PBE0": 3.4, "HISS": 2.0}, "range_in_decades": 2.8}, "250 °C": {"prefactor_THz": 4.1, "log10_of_the_rate_per_second": {"r²SCAN": 7.0, "HSE06": 6.0, "DD-PBE0": 6.0, "HISS": 5.0}, "range_in_decades": 2.0}, "400 °C": {"prefactor_THz": 3.8, "log10_of_the_rate_per_second": {"r²SCAN": 8.3, "HSE06": 7.5, "DD-PBE0": 7.4, "HISS": 6.7}, "range_in_decades": 1.6}}}, {"hop": "the vacancy moves", "saddles_on_the_way": 2, "film's_change": {"furthest_move": "O by 2.35 Å", "move_over_0.5_Å": "11 O and 4 In", "bonds_broken": "9 In–O and 2 Ga–O", "bonds_made": "8 In–O and 2 Ga–O"}, "saddle": {"its_unstable_mode_moves_most": "O", "moving_O's_metals": "In at 2.07 Å (5 O), In at 2.10 Å (5 O), In at 2.17 Å (5 O)", "atoms_within_3.5_Å_of_the_moving_O_xyz": "O 0.00 0.00 0.00; In -1.52 0.46 1.33; In -0.93 0.85 -1.67; In 1.53 -1.42 -0.59; O 0.45 -0.45 -2.55; O -1.38 2.34 0.27; O 1.92 -1.23 1.53; In -1.65 -2.20 -0.68; O -2.85 -0.64 0.01; O -1.02 -1.20 2.52; O 0.27 -3.00 -0.69; In 2.21 0.70 2.23; In 0.59 3.21 0.22; O 2.99 -0.39 -1.52; O 1.84 2.43 -1.52; Ga 0.62 -2.05 2.66", "imaginary_wavenumber_cm⁻¹": 114}, "end": {"metals_about_the_emptied_site": "In4"}, "end_over_the_start_eV": {"r²SCAN": -0.61, "HSE06": -0.69, "DD-PBE0": -0.7, "HISS": -0.82}, "barrier_eV": {"r²SCAN": 0.63, "HSE06": 0.61, "DD-PBE0": 0.61, "HISS": 0.67}, "barrier's_range_across_methods": {"eV": 0.06, "percent_of_their_mean": 10}, "zero-point_change_eV": -0.01, "rates": {"100 °C": {"prefactor_THz": 7.8, "log10_of_the_rate_per_second": {"r²SCAN": 4.4, "HSE06": 4.7, "DD-PBE0": 4.6, "HISS": 3.9}, "range_in_decades": 0.8}, "250 °C": {"prefactor_THz": 7.7, "log10_of_the_rate_per_second": {"r²SCAN": 6.8, "HSE06": 7.0, "DD-PBE0": 7.0, "HISS": 6.4}, "range_in_decades": 0.6}, "400 °C": {"prefactor_THz": 7.7, "log10_of_the_rate_per_second": {"r²SCAN": 8.2, "HSE06": 8.3, "DD-PBE0": 8.3, "HISS": 7.9}, "range_in_decades": 0.5}}, "notes": ["At the end, relaxing in HSE06 led to another structure, with a move of 0.9 Å, so that has no value."]}], "notes": ["At the start, relaxing in HSE06 led to another structure, with a move of 1.0 Å, so that has no value."]}, {"charge": "0", "start": {"vacant_O_site_in_the_perfect_film": {"its_metals_(and_how_many_O_each_has)": "In at 2.05 Å (5 O), In at 2.06 Å (5 O), In at 2.10 Å (6 O)", "Bader_charge_e": -1.25, "electron's_potential_energy_over_the_mean_at_O_eV": 0.34}, "trapped_electrons": {"of_the_highest_filled_level": "In with 4 O has 21% (and gains 0.66 e), In with 4 O has 14% (and gains 0.44 e)", "closest_of_those_metals": "In–In at 2.94 Å, against 3.68 in the perfect film"}}, "search": "12 relaxations at neighbouring places, 10 NEBs and 11 saddles", "ionising": "It can give electrons to the conduction band. In r²SCAN the lowest such way found has its top 0.35 eV over the start. That is only an upper bound, and has no rate, since the band lies well over its true edge at this k-point. That way is lower than any hop that was found at this charge, so in r²SCAN it would probably ionise first.", "hops": [{"hop": "the vacancy moves", "saddles_on_the_way": 1, "film's_change": {"furthest_move": "O by 3.40 Å", "move_over_0.5_Å": "1 O and 1 In", "bonds_broken": "2 In–O and 1 Ga–O", "bonds_made": "4 In–O"}, "saddle": {"its_unstable_mode_moves_most": "O", "moving_O's_metals": "In at 2.15 Å (5 O), In at 2.26 Å (5 O)", "atoms_within_3.5_Å_of_the_moving_O_xyz": "O 0.00 0.00 0.00; In 1.10 0.41 -1.80; In -0.33 -2.11 -0.76; In -0.21 1.12 2.51; O -0.57 -0.86 -2.56; In -2.08 1.96 0.01; O 2.23 2.11 -1.14; O -2.26 -2.40 -0.05; O -1.96 -0.18 2.74; O 3.06 -0.45 -1.37; O -1.66 1.99 -2.21", "imaginary_wavenumber_cm⁻¹": 206}, "end": {"trapped_electrons": {"of_the_highest_filled_level": "In with 4 O has 24% (and gains 0.72 e), In with 4 O has 14% (and gains 0.37 e)", "closest_of_those_metals": "In–In at 3.08 Å, against 3.42 in the perfect film"}, "metals_about_the_emptied_site": "In2Ga"}, "end_over_the_start_eV": {"r²SCAN": 0.56, "HSE06": 0.51, "DD-PBE0": 0.51, "HISS": 0.4, "HSE06, relaxed": 0.51}, "barrier_eV": {"r²SCAN": 2.58, "HSE06": 2.72, "DD-PBE0": 2.8, "HISS": 3.19}, "barrier's_range_across_methods": {"eV": 0.61, "percent_of_their_mean": 22}, "zero-point_change_eV": -0.03, "rates": {"100 °C": {"prefactor_THz": 380.0, "log10_of_the_rate_per_second": {"DD-PBE0": -23.3, "HISS": -28.4}, "range_in_decades": 5.2}, "250 °C": {"prefactor_THz": 380.0, "log10_of_the_rate_per_second": {"DD-PBE0": -12.4, "HISS": -16.1}, "range_in_decades": 3.7}, "400 °C": {"prefactor_THz": 380.0, "log10_of_the_rate_per_second": {"DD-PBE0": -6.4, "HISS": -9.3}, "range_in_decades": 2.9}}, "notes": ["At the saddle, in r²SCAN, HSE06 and relaxed HSE06, the highest filled level lies over the conduction edge or within 0.3 eV of it, so in a larger cell the band may take its electrons.", "At the saddle, relaxing in HSE06 led to another structure, with a move of 0.5 Å, so that has no value."]}]}], "note_on_the_runs": "A run of rough relaxations has up to four, with the time of all and the steps of the longest.", "run_times": ["rough r²SCAN relaxations of a search, in our DFT code, 6 runs (179 atoms): 206 to 296 s each on 8 vCPUs (AMD EPYC).", "rough r²SCAN bands, with their saddles and descents, in our DFT code, 48 runs (179 atoms): 238 to 1,863 s each on 8 vCPUs (AMD EPYC, AMD EPYC 9755, Intel Xeon).", "a rough r²SCAN saddle and its descents, in our DFT code, 2 runs (179 atoms): 342 to 521 s each on 4 vCPUs (AMD EPYC 9755, Intel Xeon).", "r²SCAN saddle search and single point, in our DFT code, 4 runs (179 atoms): 261 to 388 s each on 8 vCPUs (AMD EPYC, Intel Xeon).", "single points in HSE06, DD-PBE0, HISS, with the search for lower states, in our DFT code, 8 runs (179 atoms): 43 to 166 s each on one H100.", "HSE06 saddle search and single point, in our DFT code, 4 runs (179 atoms): 32 to 79 s each on one H100.", "r²SCAN relaxation and single point, in our DFT code, 5 runs (179 atoms): 173 to 342 s each on 8 vCPUs (AMD EPYC, Intel Xeon).", "HSE06 relaxation and single point, in our DFT code, 4 runs (179 atoms): 25 to 29 s each on one H100.", "the whole cell's rough r²SCAN force constants, by finite differences, in our DFT code, 6 runs (179 atoms): 194 to 234 s each on one H100."]}